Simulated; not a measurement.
{"property": "local vibrational modes of a defect", "host": "zinc-blende GaP", "formula": "GaP", "defect": "O on a site of P paired with O on a site of P", "symbol": "O_P–O_P", "charge": "+2", "space_group_of_the_host": "F-43m", "series": ["Local modes of O on a site of P paired with another defect, in zinc-blende GaP", "Local modes of O_P–O_P in zinc-blende GaP, by charge", "Local modes of O_P–O_P(+2) across hosts"], "method": "Every value is calculated by DFT, and not measured, in the plane-wave PAW program VASP 6.6.1, and is in the meta-GGA r²SCAN unless it's under another method's name. The cell has 64 sites, on the lattice of r²SCAN in our DFT code, with a shifted 2×2×2 k-mesh, a cutoff of 500 eV and the PAW files Ga_d_GW, O_GW_new and P_GW. Its charge has a uniform background, and its forces no correction for that. Each run began with a rough one in PBEsol, from neutral atoms, whose mismatch in charge can set off a BRMIX warning there. The form and spin that it starts from were the lowest at this charge in HSE06, in a search of many sites, shapes and spins in our DFT code, on an earlier build, in which this charge is stable for some Fermi levels. That leaves out states whose carrier spreads into the host's bands. Such a search misses a lower form in about 4% of cases. r²SCAN relaxed that start, and moved each light atom (O#2 and O#1) by ±0.02 Å along three axes. The other force constants began as the perfect supercell's in r²SCAN, with guessed springs for new bonds. Those that a local mode needs were then calculated, by further moves along it, until at least 95% of it lay along calculated moves. That analysis is by our own code. To compare methods, r²SCAN, the screened hybrid HSE06 and the GGAs PBEsol and RPBE were each set to relax the defect in a cell of 64 sites with one k-point, and to move it there along the highest of those modes, up to three (only the highest of a degenerate set), allowing for a small change in their shape. All keep that one lattice. Each method's own would change its values. There is no dispersion term, spin–orbit coupling, temperature or zero-point expansion of the lattice.", "lab_check": "For modes of heavier atoms, r²SCAN passed a check against 45 measured lines in semiconductors, with none in an oxide. It found no mode for one. Its harmonic values of the rest were 2.0% off on average and 9% at worst, and its changes between defects in one host were 8% off, with the right sign in 269 of the 270 that were over 3%. HSE06 was about 2% off, and PBEsol and RPBE 3 to 4% too low. Over both H and heavier atoms, 45 isotope shifts were 4.6% off. Most of the measured lines were read in abstracts, reviews and tables, and no mode in a gap of the host's bands was among them.", "known_error": "No larger cell was tried in this host. In silicon, a cell of this size with this k-mesh mostly gave wavenumbers up to 3% lower than one of 216 sites, and another structure for H beside Pt or Ag. Harder PAW files at 950 eV changed 115 defects' modes by 0.5% on average and 7% at most. Moving every atom changed three defects' by at most 0.2%. A mode near a band's edge can count as local in one cell and not in another, and one can be missed if it's weakly localised, above all in a gap, or if it lies mostly on a displaced neighbour. Under 1,000 cm⁻¹ HSE06's values, which come from its forces, are now and then rough. ", "definitions": "A local mode here lies outside the perfect crystal's phonon bands (over 1% above their top, or in a gap and 2.5% clear of them), and has at least 30% of its kinetic energy on the light atoms and their neighbours. The defect's other atoms may have modes of their own, which are given apart, and only where they were calculated and lie over 2% above the bands. The point group is that of the atoms within about 3 Å of the defect, to 0.05 Å. Modes that it makes degenerate are given as one, at their mean, since the cell's shape and its k-points can split them, and can lower the point group too. Wavenumbers are harmonic unless they're called anharmonic, and are for each element's commonest isotope. Whether a mode shows in infrared absorption or Raman scattering isn't calculated. A light atom's force constants and own wavenumbers are with every other atom held, along its three principal axes, and aren't lines of a spectrum. Its quartiles are those of the wavenumbers among which its kinetic energy along that axis is shared once all atoms move. Inside the host's bands these are rough, since they rest mostly on the perfect crystal's force constants, and are no sharp lines. A small v is a vacancy.", "structure_in_r²SCAN": {"shape": "One O lies 0.48 Å from a 4-fold site of P, with 3 Ga at 1.99 to 2.03 Å. One O lies 0.48 Å from a 4-fold site of P, with 3 Ga at 1.99 to 2.03 Å. Those two atoms are 3.10 Å apart.", "point_group": "C2v", "atoms_Å": {"O#1": "0.000 0.000 0.000", "O#2": "0.000 -2.189 2.189", "Ga#3": "1.247 -1.094 1.095", "Ga#4": "-1.021 -1.193 3.629", "Ga#5": "-1.021 -3.629 1.192", "Ga#6": "-1.021 -0.996 -1.440", "Ga#7": "-1.021 1.440 0.996"}, "largest_force_left_eV/Å": 0.004}, "electrons_in_r²SCAN": {"net_spin_μB": 0, "least_gap_within_one_spin_at_the_k_point_eV": 1.61, "energies_of_other_net_spins_above_it_unrelaxed_with_64_sites_and_one_k_point_eV": {"2 μB": 1.64}}, "top_of_the_host's_phonon_bands_in_r²SCAN": "398 cm⁻¹, from the force constants of a perfect cell of 216 sites. Those lack the long-range field of the longest longitudinal optical waves, which may lie higher, or in a gap. Without that field a gap among the optical bands can also close, and a mode in it then isn't listed.", "local_modes": [{"r²SCAN_wavenumber_cm⁻¹": 459, "degeneracy": 1, "lies": "15% above the host's phonon bands", "motion": "It's shared by O#1 and O#2.", "shares_of_its_kinetic_energy": {"O#2": 0.44, "O#1": 0.44, "Ga#3": 0.03}, "moves_for_a_longest_of_1": {"O#1": "-0.74 0.47 -0.47", "O#2": "-0.74 -0.47 0.48", "Ga#3": "0.13 0.00 0.00", "Ga#4": "0.04 0.01 -0.03", "Ga#5": "0.04 0.03 -0.01", "Ga#6": "0.05 -0.01 0.03", "Ga#7": "0.04 -0.03 0.01"}, "changes_of_bonds_with_those_moves": {"O#2–Ga#3": 1.07, "O#2–Ga#4": -0.52, "O#2–Ga#5": -0.51, "O#1–Ga#3": 1.07, "O#1–Ga#7": -0.51, "O#1–Ga#6": -0.51}, "direction_of_O#2's_move": "13° from a ⟨111⟩ direction", "isotopes_in_r²SCAN": [{"change": "¹⁸O in place of ¹⁶O at O#2 and O#1", "wavenumber_cm⁻¹": 436, "shift_cm⁻¹": -22.7}], "by_method_with_64_sites_and_one_k_point_cm⁻¹": {"r²SCAN": 462, "HSE06": 460, "PBEsol": 439, "RPBE": 423}, "methods'_range_as_%_of_their_mean": 8.9}, {"r²SCAN_wavenumber_cm⁻¹": 427, "degeneracy": 1, "lies": "7% above the host's phonon bands", "motion": "It's shared by O#1 and O#2.", "shares_of_its_kinetic_energy": {"O#2": 0.37, "O#1": 0.37, "Ga#3": 0.02}, "moves_for_a_longest_of_1": {"O#1": "0.01 0.70 0.71", "O#2": "0.00 0.70 0.71", "Ga#3": "0.00 -0.08 -0.08", "Ga#4": "0.00 -0.04 -0.05", "Ga#5": "0.00 -0.05 -0.05", "Ga#6": "0.00 -0.04 -0.05", "Ga#7": "0.00 -0.05 -0.05"}, "changes_of_bonds_with_those_moves": {"O#2–Ga#4": -0.91, "O#2–Ga#5": 0.9, "O#1–Ga#7": -0.9, "O#1–Ga#6": 0.91}, "direction_of_O#2's_move": "0° from a ⟨110⟩ direction", "isotopes_in_r²SCAN": [{"change": "¹⁸O in place of ¹⁶O at O#2 and O#1", "wavenumber_cm⁻¹": 410, "shift_cm⁻¹": -16.3}], "by_method_with_64_sites_and_one_k_point_cm⁻¹": {"r²SCAN": 427, "HSE06": 432, "PBEsol": 414, "RPBE": 410}, "methods'_range_as_%_of_their_mean": 5.3}, {"r²SCAN_wavenumber_cm⁻¹": 419, "degeneracy": 1, "lies": "5% above the host's phonon bands, but so near them that the longest longitudinal optical waves, which the cell lacks, may reach it", "motion": "It's shared by O#1 and O#2.", "shares_of_its_kinetic_energy": {"O#1": 0.4, "O#2": 0.4, "Ga#3": 0.04}, "moves_for_a_longest_of_1": {"O#1": "-0.79 0.44 -0.43", "O#2": "0.79 0.44 -0.43", "Ga#3": "0.00 -0.10 0.10", "Ga#4": "-0.03 -0.05 0.03", "Ga#5": "-0.03 -0.03 0.05", "Ga#6": "0.03 -0.05 0.03", "Ga#7": "0.03 -0.03 0.05"}, "changes_of_bonds_with_those_moves": {"O#2–Ga#3": -1.08, "O#2–Ga#4": 0.5, "O#2–Ga#5": 0.51, "O#1–Ga#3": 1.09, "O#1–Ga#7": -0.51, "O#1–Ga#6": -0.5}, "direction_of_O#1's_move": "17° from a ⟨111⟩ direction", "isotopes_in_r²SCAN": [{"change": "¹⁸O in place of ¹⁶O at O#2 and O#1", "wavenumber_cm⁻¹": 402, "shift_cm⁻¹": -16.8}], "by_method_with_64_sites_and_one_k_point_cm⁻¹": {"r²SCAN": 416, "HSE06": 418, "PBEsol": 402, "RPBE": 392}, "methods'_range_as_%_of_their_mean": 6.5}, {"r²SCAN_wavenumber_cm⁻¹": 405, "degeneracy": 1, "lies": "2% above the host's phonon bands, but so near them that the longest longitudinal optical waves, which the cell lacks, may reach it", "motion": "It's shared by O#1 and O#2.", "shares_of_its_kinetic_energy": {"O#1": 0.36, "O#2": 0.36}, "moves_for_a_longest_of_1": {"O#1": "0.00 -0.71 -0.71", "O#2": "0.00 0.70 0.71", "Ga#4": "-0.01 -0.04 -0.06", "Ga#5": "0.00 -0.06 -0.04", "Ga#6": "0.00 0.04 0.07", "Ga#7": "0.00 0.07 0.04"}, "changes_of_bonds_with_those_moves": {"O#2–Ga#4": -0.91, "O#2–Ga#5": 0.91, "O#1–Ga#7": 0.92, "O#1–Ga#6": -0.91}, "direction_of_O#1's_move": "0° from a ⟨110⟩ direction", "isotopes_in_r²SCAN": [{"change": "¹⁸O in place of ¹⁶O at O#2 and O#1", "no_value": "It then mixes with other modes, or no longer counts as local."}]}, {"r²SCAN_wavenumber_cm⁻¹": 296, "degeneracy": 1, "lies": "in the gap between the host's phonon bands, from 255 to 329 cm⁻¹", "motion": "It's shared by O#1 and O#2.", "shares_of_its_kinetic_energy": {"O#1": 0.35, "O#2": 0.35, "Ga#6": 0.03, "Ga#7": 0.03, "Ga#4": 0.03, "Ga#5": 0.03}, "moves_for_a_longest_of_1": {"O#1": "0.67 0.52 -0.53", "O#2": "0.67 -0.52 0.52", "Ga#4": "-0.10 0.10 -0.03", "Ga#5": "-0.10 0.03 -0.10", "Ga#6": "-0.10 -0.10 0.03", "Ga#7": "-0.10 -0.03 0.10"}, "changes_of_bonds_with_those_moves": {"O#2–Ga#3": 0.13, "O#2–Ga#4": 0.3, "O#2–Ga#5": 0.3, "O#1–Ga#3": 0.13, "O#1–Ga#7": 0.31, "O#1–Ga#6": 0.3}, "direction_of_O#1's_move": "7° from a ⟨111⟩ direction", "isotopes_in_r²SCAN": [{"change": "¹⁸O in place of ¹⁶O at O#2 and O#1", "wavenumber_cm⁻¹": 284, "shift_cm⁻¹": -11.9}]}, {"r²SCAN_wavenumber_cm⁻¹": 278, "degeneracy": 1, "lies": "in the gap between the host's phonon bands, from 255 to 329 cm⁻¹", "motion": "It's shared by O#1 and O#2.", "shares_of_its_kinetic_energy": {"O#2": 0.29, "O#1": 0.29, "Ga#3": 0.15, "Ga#4": 0.03, "Ga#5": 0.03, "Ga#6": 0.03, "Ga#7": 0.03}, "moves_for_a_longest_of_1": {"O#1": "0.66 0.53 -0.53", "O#2": "-0.66 0.53 -0.53", "Ga#3": "0.00 -0.25 0.25", "Ga#4": "0.11 -0.09 -0.08", "Ga#5": "0.11 0.08 0.09", "Ga#6": "-0.11 -0.09 -0.08", "Ga#7": "-0.11 0.08 0.09"}, "changes_of_bonds_with_those_moves": {"O#2–Ga#3": -0.44, "O#2–Ga#4": -0.38, "O#2–Ga#5": -0.37, "O#1–Ga#3": 0.44, "O#1–Ga#7": 0.37, "O#1–Ga#6": 0.37}, "direction_of_O#2's_move": "6° from a ⟨111⟩ direction", "isotopes_in_r²SCAN": [{"change": "¹⁸O in place of ¹⁶O at O#2 and O#1", "wavenumber_cm⁻¹": 269, "shift_cm⁻¹": -8.7}]}], "modes_above_the_bands_on_the_defect's_other_atoms": [{"r²SCAN_wavenumber_cm⁻¹": 415, "atom_with_the_largest_share": "P (17%), 4.3 Å from the nearest light atom, with Ga at 2.30 Å, Ga at 2.37 Å, Ga at 2.37 Å and Ga at 2.39 Å"}], "light_atoms_in_r²SCAN": [{"atom": "O#2", "neighbours_Å": {"Ga#3": 1.988, "Ga#4": 2.027, "Ga#5": 2.027}, "principal_axes": [{"axis": "0.77 0.45 -0.45", "force_constant_eV/Å²": 10.3, "own_wavenumber_cm⁻¹": 419, "quartiles_cm⁻¹": [420, 420, 460]}, {"axis": "0.00 0.71 0.71", "force_constant_eV/Å²": 9.13, "own_wavenumber_cm⁻¹": 394, "quartiles_cm⁻¹": [400, 400, 430]}, {"axis": "-0.64 0.54 -0.54", "force_constant_eV/Å²": 4.29, "own_wavenumber_cm⁻¹": 270, "quartiles_cm⁻¹": [230, 280, 300]}]}, {"atom": "O#1", "neighbours_Å": {"Ga#3": 1.987, "Ga#7": 2.027, "Ga#6": 2.027}, "principal_axes": [{"axis": "0.77 -0.45 0.45", "force_constant_eV/Å²": 10.3, "own_wavenumber_cm⁻¹": 419, "quartiles_cm⁻¹": [420, 420, 460]}, {"axis": "0.00 0.71 0.71", "force_constant_eV/Å²": 9.13, "own_wavenumber_cm⁻¹": 394, "quartiles_cm⁻¹": [400, 400, 430]}, {"axis": "0.64 0.54 -0.54", "force_constant_eV/Å²": 4.29, "own_wavenumber_cm⁻¹": 270, "quartiles_cm⁻¹": [230, 280, 300]}]}], "bonds_by_method_with_64_sites_and_one_k_point_Å": {"mean from O#2 to Ga#3, Ga#4 and Ga#5": {"r²SCAN": 2.015, "HSE06": 2.008, "PBEsol": 2.015, "RPBE": 2.063}, "mean from O#1 to Ga#3, Ga#7 and Ga#6": {"r²SCAN": 2.012, "HSE06": 2.004, "PBEsol": 2.01, "RPBE": 2.038}}, "host_crystal": {"primitive_cell_Å": ["2.7260 -2.7260 0.0000", "-2.7260 0.0000 -2.7260", "2.7260 2.7260 0.0000"], "supercell_matrices": {"64 sites": [[-2, -4, -2], [-2, 0, 2], [-2, 0, -2]]}}, "run_times": ["r²SCAN relaxation, force constants and local modes, in VASP, in the small cell, on a 2×2×2 k-mesh (64 atoms): 8,592 s on 32 vCPUs (Intel Xeon).", "r²SCAN relaxation and displacements, in VASP, in the small cell (64 atoms): 1,284 s on 16 vCPUs (Intel Xeon).", "HSE06 relaxation and displacements, in VASP, in the small cell (64 atoms): 2,632 s on 32 vCPUs (AMD EPYC).", "PBEsol relaxation and displacements, in VASP, in the small cell (64 atoms): 464 s on 16 vCPUs (Intel Xeon).", "RPBE relaxation and displacements, in VASP, in the small cell (64 atoms): 780 s on 16 vCPUs (Intel Xeon).", "r²SCAN single point at another spin, in VASP, in the small cell (64 atoms): 248 s on 16 vCPUs (AMD EPYC)."]}